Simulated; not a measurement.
{"property": "nucleation of a metal on a surface: a small cluster, flat against heaped", "metal": "Ag", "atoms": 4, "substrate": "bare RuAl(110)", "series": ["Ag clusters on bare RuAl(110), by the number of atoms", "Clusters of 4 atoms on bare RuAl(110), by the metal", "Clusters of 4 Ag atoms, by the substrate"], "slab": "The slab was cut from the bulk crystal, with 4 atomic layers. The lowest 2 are held at the bulk's places. Its cell has 64 atoms. In r²SCAN+rVV10 this slab is slightly lower with weak magnetic moments, which may be an artefact of the functional.", "method": "Plane-wave PAW DFT, with a dipole correction, a 3×3 k-mesh and 0.15 eV of Gaussian smearing, from which the energies are extrapolated to none. PBEsol (cutoff 420 eV) chose the structures. r²SCAN+rVV10 (450 eV) and RPBE (420 eV) relaxed those again wherever they give a value, with no wider search. All are on r²SCAN+rVV10's lattice. In the DFT code each final energy had a search for lower electronic states with collinear spins, which doesn't try every magnetic order. There is no spin–orbit, zero-point or thermal term, and no vibrations were calculated. The free atom is in each method's lowest state, which needn't be the real atom's.", "search": "The learned potentials PET-MAD-S v1.6.0 and PET-OMat-S v1.0.0 (with D3) and a third one relaxed 450 random, grown and altered starts, and any that split or came within 4.3 Å of its periodic image was dropped. PBEsol at 420 eV on a 2×2 k-mesh shifted off Γ began to relax 20 of their low structures, and went on with 7, of which 4 had the full settings. A potential also chose some of the relaxations' steps, but every structure here ends on DFT's own forces (at most 0.06 eV/Å, or 0.08 in the other relaxed methods).", "definitions": "A cluster is heaped if an atom sits on top of others, or stands over 1.2 Å above one and clearly further from the slab, so an upright one counts. Any other is called flat, and can be tilted, puckered or even three-dimensional. Either may be a saddle. One under which a bond of the slab has parted counts apart, as reacted. Reactions, alloying and defects weren't searched for. But for their difference, the energies are of the lower of flat and heaped, and a positive binding is a gain.", "known_errors": "This method missed our own marks against measurements. In r²SCAN+rVV10, dimers' binding on metals had a median error of 47% (0.09 eV; always guessing the measured median gives 34%), too strong in 6 of 14, with the right sign in 10 of 11 changes over 0.1 eV. Lone atoms' binding, nearly all on metals, had a median error of 26% (0.53 eV; always guessing the measured median gives 15%), too strong in 21 of 26, with the right sign in 48 of 62 changes over 0.1 eV. Whether the flat cluster of six is the lower gave the observed wetting in 50 of 59 pairs, and wrongly said 'wets' in 9 and 'does not wet' in 0, while guessing that metals alone are wetted gets 50. No nitride, silica or passivated face was among these. A search of twice the effort from another seed, on 25 random pairs of this sort, ended over 0.1 eV lower for 8 of 129 structures and as much higher for 1 (by at most 1.2 eV, or 11% of that one's binding against free atoms). It found 6 forms that the first hadn't, and missed 3. With a denser mesh (and a metal one layer thicker) or a wider sheet, the binding per atom of 12 clusters of four against free atoms moved by at most 0.09 eV (2%). Heaped less flat moved by at most 0.11 eV (10% of its mean size), but for one case whose new search missed the lowest heap, by 2.0 eV.", "doubts": ["Some of these results are doubtful; see the notes after them."], "energies_eV": {"heaped less flat, for the whole cluster (positive if flat is lower)": {"PBEsol": 0.94, "r²SCAN+rVV10": 1.02, "RPBE": 0.63}, "binding per atom, against lone adatoms": {"PBEsol": 0.24, "r²SCAN+rVV10": 0.26, "RPBE": 0.11}, "binding of the last atom, against a lone adatom": {"PBEsol": 0.42, "r²SCAN+rVV10": 0.45, "RPBE": 0.2}, "energy per atom over the bulk metal": {"PBEsol": 0.06, "r²SCAN+rVV10": 0.13, "RPBE": -0.09}, "binding per atom, against free atoms": {"PBEsol": 3.03, "r²SCAN+rVV10": 3.04, "RPBE": 2.11}, "binding against two clusters, of 2 and 2 atoms": {"PBEsol": 0.43, "r²SCAN+rVV10": 0.48, "RPBE": 0.1}}, "agreement_on_the_sign": {"heaped less flat, for the whole cluster (positive if flat is lower)": "all 3 methods agree", "binding per atom, against lone adatoms": "all 3 methods agree"}, "structures_in_PBEsol": {"surface_cell_ang": [[11.91, 0.0], [-5.95, 8.42]], "flat": {"shape": "planar", "raised_atoms": 0, "distances_between_neighbours_ang": [2.84, 2.84, 2.84, 2.84, 2.85], "each_atom's_nearest_in_the_slab_ang": ["Al 2.60, Al 2.61, Ru 2.90, Ru 2.90", "Ru 2.72, Ru 2.72, Al 2.82", "Al 2.60, Al 2.61, Ru 2.90, Ru 2.90", "Ru 2.72, Ru 2.72, Al 2.82"], "heights_over_the_clean_slab's_highest_atom_but_H_ang": [2.03, 2.24, 2.03, 2.24], "largest_move_of_a_slab_atom_but_H_ang": 0.14, "bader_charge_e": -0.87, "atoms'_Hirshfeld_moments_muB": [0.0, 0.0, 0.0, 0.0], "moment_of_the_cell_muB": 0.0, "work_function_eV": 4.25, "binding_within_the_cluster_lifted_off_and_frozen_eV": 5.0, "binding_of_that_frozen_cluster_to_the_slab_eV": 7.11, "distance_to_its_periodic_image_ang": 6.9, "atoms_from_its_middle_ang": ["Ag -1.43 0.00 -0.10", "Ag 0.00 -2.45 0.10", "Ag 1.43 0.00 -0.10", "Ag 0.00 2.45 0.10"], "nearest_slab_atoms_ang": ["Al 0.00 0.00 -2.27", "Al 3.04 0.00 -2.15", "Al -3.04 0.00 -2.15", "Ru 1.54 -2.09 -2.11", "Ru -1.54 2.09 -2.11", "Ru 1.54 2.09 -2.11", "Ru -1.54 -2.09 -2.11", "Al 0.00 -4.18 -2.12", "Al 0.00 4.18 -2.12"]}, "heaped": {"shape": "three-dimensional", "raised_atoms": 1, "distances_between_neighbours_ang": [2.69, 2.69, 2.71, 2.89, 2.89], "each_atom's_nearest_in_the_slab_ang": ["Al 2.65, Ru 2.68, Ru 2.75", "Al 4.20", "Al 2.63, Ru 2.71, Ru 2.73", "Al 2.64, Ru 2.71, Ru 2.75"], "heights_over_the_clean_slab's_highest_atom_but_H_ang": [2.17, 3.92, 2.15, 2.16], "largest_move_of_a_slab_atom_but_H_ang": 0.06, "bader_charge_e": -0.56, "atoms'_Hirshfeld_moments_muB": [0.0, 0.0, 0.0, 0.0], "moment_of_the_cell_muB": 0.0, "work_function_eV": 4.36, "binding_within_the_cluster_lifted_off_and_frozen_eV": 4.69, "binding_of_that_frozen_cluster_to_the_slab_eV": 6.49, "distance_to_its_periodic_image_ang": 6.3, "atoms_from_its_middle_ang": ["Ag 1.80 1.11 -0.43", "Ag 0.35 -0.36 1.32", "Ag -1.07 -1.82 -0.45", "Ag -1.09 1.07 -0.44"], "nearest_slab_atoms_ang": ["Al -1.12 -0.38 -2.65", "Al 1.87 -0.41 -2.60", "Ru 0.39 1.78 -2.61", "Ru 0.40 -2.53 -2.62", "Ru -2.62 -2.50 -2.59", "Ru 3.37 1.72 -2.60", "Ru -2.63 1.74 -2.62"]}}, "lone_adatom": {"binding_against_the_free_atom_eV": {"PBEsol": 2.79, "r²SCAN+rVV10": 2.78, "RPBE": 2.0}, "in_PBEsol": {"each_atom's_nearest_in_the_slab_ang": ["Ru 2.65, Ru 2.65, Al 2.88"], "heights_over_the_clean_slab's_highest_atom_but_H_ang": [2.16], "largest_move_of_a_slab_atom_but_H_ang": 0.04, "bader_charge_e": -0.1, "atoms'_Hirshfeld_moments_muB": [0.0], "moment_of_the_cell_muB": 0.0, "work_function_eV": 4.45}}, "free_atom's_unpaired_electrons": {"PBEsol": 1.0, "r²SCAN+rVV10": 1.0, "RPBE": 1.0}, "bulk_metal_cohesive_energy_eV": {"PBEsol": 3.09, "r²SCAN+rVV10": 3.17, "RPBE": 2.02}, "clean_slab_in_PBEsol": {"work_function_eV": 4.78}, "other_runs": "Those of the lone adatom, the clean slab and the other references are in this pair's record of two atoms, and each smaller cluster's in its own.", "notes_on_the_results": {"doubts": ["The program questioned the state or energy of the heaped cluster of 3 in r²SCAN+rVV10 (unconfirmed_state), the flat cluster in r²SCAN+rVV10 (lower_energy_magnetic_state) and the clean slab in r²SCAN+rVV10 (lower_energy_magnetic_state).", "The clean slab is magnetic in r²SCAN+rVV10, which may be an artefact, and the energies there include whatever of that magnetism the metal quenches."]}, "run_times": ["relaxations with a learned potential, and not DFT, 5 runs (68 atoms): 1 to 10 s each on one shared H100.", "search for a cluster's structures on the learned potential PET-MAD-S v1.6.0 (68 atoms): 225 s on 8 vCPUs (AMD EPYC).", "search for a cluster's structures on the learned potential PET-OMat-S v1.0.0 (68 atoms): 206 s on 8 vCPUs (AMD EPYC).", "PBEsol points of a first look at a cluster, in the DFT code, 12 runs (68 atoms): 9 to 15 s each on one H100.", "PBEsol points of a first look at a cluster (first steps chosen on PET-MAD-S v1.6.0, corrected to them), in the DFT code, 4 runs (68 atoms): 16 to 33 s each on one H100.", "PBEsol points of a first look at a cluster (first steps chosen on PET-OMat-S v1.0.0, corrected to them), in the DFT code, 4 runs (68 atoms): 15 to 20 s each on one H100.", "PBEsol points that relax a cluster, with the search for lower states (first steps chosen on PET-MAD-S v1.6.0, corrected to them), in the DFT code, 2 runs (68 atoms): 23 to 29 s each on one H100.", "PBEsol points that relax a cluster, with the search for lower states, in the DFT code (68 atoms): 20 s on one H100.", "PBEsol points that relax a cluster, with the search for lower states (first steps chosen on PET-OMat-S v1.0.0, corrected to them), in the DFT code (68 atoms): 33 s on one H100.", "r²SCAN+rVV10 points that relax a cluster, with the search for lower states (first steps chosen on PET-MAD-S v1.6.0, corrected to them), in the DFT code (68 atoms): 38 s on one H100.", "RPBE points that relax a cluster, with the search for lower states (first steps chosen on PET-MAD-S v1.6.0, corrected to them), in the DFT code (68 atoms): 48 s on one H100.", "PBEsol single points of a cluster lifted off its slab, with the search for lower states, in the DFT code, 2 runs (4 atoms): 10 to 14 s each on one H100.", "r²SCAN+rVV10 points that relax a cluster, with the search for lower states (first steps chosen on PET-OMat-S v1.0.0, corrected to them), in the DFT code (68 atoms): 31 s on one H100.", "RPBE points that relax a cluster, with the search for lower states (first steps chosen on PET-OMat-S v1.0.0, corrected to them), in the DFT code (68 atoms): 37 s on one H100."]}